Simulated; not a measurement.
{"material": "R-3m GeSb₂Te₄(0001) on R-3 ScCl₃(0001)", "family": "junctions of semiconductors and insulators", "design": {"substrate": "ScCl3", "film": "GeSb2Te4", "fit": 1}, "method": "One abrupt interface between two stoichiometric slabs in vacuum, at 0 K, with the film strained to the substrate. Indices are on the axes of each space group's standard setting. Each crystal was relaxed beforehand in r²SCAN+rVV10 in VASP. The learned potential PET-MAD ranked its faces and endings, and with D3 chose the arrangement, and but for magnetic metals and some other magnets set the film's thinning and inner displacements and each slab's far face, which DFT holds as they are. r²SCAN+rVV10 in our DFT code (PAW, 480 eV, dipole correction) relaxed up to 6 Å on each side of the interface, and the same atoms of each slab alone, for up to three pairs of endings. The values are those of the pair with the highest work of separation less the cost of its two cuts, which is the potential's less what the bare slabs gain in DFT. Band edges are those of the unstrained bulk crystals in HSE06, plus any spin–orbit shift, lined up by the atoms' potentials in each slab's middle, and followed to the interface along any field there. The spin–orbit shifts of GeSb₂Te₄ are HSE06's own, on that build. They're how far the whole zone's edges move, against the mean potential, when the coupling is turned on.", "check_against_measurements": {"summary": "The valence offsets were compared with published measurements on 103 pairs, whatever face was measured, and the conduction offsets on 40, many of them derived from measured gaps. They were 0.91 and 0.93 eV off (root mean square). Half of the valence offsets were within 0.38 eV, but 19 missed by over 1 eV, and the worst by 3.9 eV. Sorted afterwards, those with a face that is said to be made neutral by a partly filled plane, or with a warning of a field, did no better than predicting no change, and those with a gap of over 6 eV were about 1.2 eV off. The work and the dipole are unchecked. About a fifth of the library was added after this comparison: most of its magnets, ordered alloys and semimetals, every crystal of over 24 atoms, and those with Pr, Nd or a noble gas.", "properties": {"valence offset": {"bar": "missed, with a mean error in a change of 0.92 eV, against a bar of 0.35 and 1.76 for predicting no change", "least_change_taken_as_resolved": "0.95 eV"}, "conduction offset": {"bar": "missed, with a mean error in a change of 0.70 eV, against a bar of 0.35 and 1.42 for predicting no change", "least_change_taken_as_resolved": "0.95 eV"}}}, "known_limit": "Our DFT code often warns that a k-mesh, which is shifted off Γ, lacks the crystal's symmetry. For 107 bulk crystals with that warning, the HSE06 gaps were within 0.1 eV of VASP's. Its effect on the slabs is untested.", "warnings": ["GeSb₂Te₄ is a small ordered cell, which stands for a crystal whose mixed atoms are usually disordered. Its gap and band edges may differ from a random one's by a few tenths of an eV.", "Nothing tests how far the two crystals would react in time, or whether this interface could be grown. Other faces, endings or oxygen contents can give very different values."], "caution": "Some of these results are doubtful; see the notes after them.", "substrate": {"formula": "ScCl3", "space_group": "R-3", "lattice_lengths_A": [6.348, 6.348, 17.608], "face": "(0001)", "cells_in_the_ending": 1, "outer_planes_before_relaxing": "Cl₃, Sc₂ at 1.4 Å, Cl₃ at 2.8 Å", "on_the_relaxed_bare_face": "each element's outermost atom lies at a depth of 0.0 Å for Cl and 1.4 Å for Sc", "hse06_gap_eV": 5.15, "r2scan_rvv10_gap_without_spin_orbit_coupling_eV": 4.08, "spin_orbit_coupling_included": false, "bare_ionisation_energy_eV": 8.86, "bare_electron_affinity_eV": 3.71}, "film": {"formula": "GeSb2Te4", "space_group": "R-3m", "lattice_lengths_A": [4.26, 4.26, 41.25], "face": "(0001)", "cells_in_the_ending": 1, "outer_planes_before_relaxing": "Te, Sb at 1.7 Å", "on_the_relaxed_bare_face": "each element's outermost atom lies at a depth of 0.0 Å for Te, 1.7 Å for Sb and 5.5 Å for Ge", "note": "The lattice lengths are the unstrained crystal's, and the bare levels the strained film's.", "hse06_gap_eV": 0.12, "r2scan_rvv10_gap_without_spin_orbit_coupling_eV": 0.31, "spin_orbit_coupling_included": true, "bare_ionisation_energy_eV": 4.45, "bare_electron_affinity_eV": 4.33}, "fit": "7 cells of GeSb₂Te₄(0001) on 3 of ScCl₃(0001), with [5-4-10] along [10-10], in 104.7 Å² and 194 atoms; the film is strained by −2.4% and −2.4% in the plane and +2.6% along its normal", "values": {"valence_offset_eV": 4.37, "conduction_offset_eV": -0.65, "work_of_separation_J_per_m2": 0.19, "shortest_distance_across_A": 3.66, "interface_dipole_eV": -0.03, "alignment": "straddling (type I), with the lower conduction edge in GeSb₂Te₄ and the higher valence edge in GeSb₂Te₄"}, "standard_errors": {}, "definitions": {"valence_offset_eV": "The film's valence edge less the substrate's.", "conduction_offset_eV": "The film's conduction edge less the substrate's.", "work_of_separation_J_per_m2": "The energy to part the interface into two relaxed slabs, with the film still strained.", "shortest_distance_across_A": "The shortest distance between an atom of the substrate and one of the film.", "interface_dipole_eV": "How far joining raises the film's levels against the substrate's, from where a common vacuum level puts them."}, "search": ["the learned potential PET-MAD, with D3's dispersion, relaxed 32 placings, and has a work of separation of 0.24 J/m² for this one", "ScCl₃ ends, before relaxing and in one cell of its face, in Cl₃, Sc₂ at 1.4 Å, Cl₃ at 2.8 Å", "GeSb₂Te₄ ends, before relaxing and in one cell of its face, in Te, Sb at 1.7 Å"], "other_endings": [], "bonding": "shortest distance across 3.66 Å (Te–Cl, the film's atom first); contacts within 1.17 times their covalent radii and 0.7 Å of both atoms' shortest: none", "structure": {"cell_A": [[0.0, 10.995, 0.0], [-9.522, -5.498, 0.0], [0.0, 0.0, 64.0]], "symbols": "Cl Cl Cl Sc Sc Cl Cl Cl Cl Cl Cl Sc Sc Cl Cl Cl Cl Cl Cl Sc Sc Cl Cl Cl Cl Cl Cl Sc Sc Cl Cl Cl Cl Cl Cl Sc Sc Cl Cl Cl Cl Cl Cl Sc Sc Cl Cl Cl Cl Cl Cl Sc Sc Cl Cl Cl Cl Cl Cl Sc Sc Cl Cl Cl Cl Cl Cl Sc Sc Cl Cl Cl Cl Cl Cl Sc Sc Cl Cl Cl Cl Cl Cl Sc Sc Cl Cl Cl Cl Cl Cl Sc Sc Cl Cl Cl Te Sb Te Ge Te Sb Te Te Sb Te Ge Te Sb Te Te Sb Te Ge Te Sb Te Te Sb Te Ge Te Sb Te Te Sb Te Ge Te Sb Te Te Sb Te Ge Te Sb Te Te Sb Te Ge Te Sb Te Te Sb Te Ge Te Sb Te Te Sb Te Ge Te Sb Te Te Sb Te Ge Te Sb Te Te Sb Te Ge Te Sb Te Te Sb Te Ge Te Sb Te Te Sb Te Ge Te Sb Te Te Sb Te Ge Te Sb Te", "substrate_atoms": 96, "positions_from_the_learned_potential_A": [[-2.27, 3.67, 7.47], [-2.04, 0.13, 7.47], [-5.22, 1.7, 7.47], [-3.18, 1.83, 8.89], [-6.35, 0.0, 8.89], [-4.09, 3.66, 10.3], [-1.13, 1.71, 10.3], [-4.3, 0.13, 10.3], [-5.43, 1.83, 13.37], [-8.39, 3.78, 13.37], [-5.22, 5.38, 13.37], [-0.0, 11.0, 14.79], [-6.35, 3.67, 14.79], [-7.27, 1.83, 16.2], [-7.48, 5.38, 16.2], [-4.3, 3.79, 16.2], [-2.25, 0.0, 19.24], [-5.22, 1.95, 19.24], [-2.05, 3.54, 19.24], [-6.35, 3.67, 20.65], [-3.17, 1.83, 20.66], [-7.27, 5.5, 22.07], [-4.3, 3.55, 22.07], [-7.47, 1.95, 22.07], [-2.26, 3.68, 25.14], [-2.08, 0.13, 25.1], [-5.25, 1.72, 25.17], [-3.17, 1.84, 26.53], [-6.35, 0.0, 26.58], [-4.05, 3.66, 28.0], [-1.09, 1.72, 27.89], [-4.31, 0.17, 28.01], [-5.44, -1.83, 7.47], [-5.22, 5.63, 7.47], [-8.39, -3.8, 7.47], [-6.35, -3.66, 8.89], [-0.0, 0.0, 8.89], [-7.27, -1.84, 10.3], [-4.31, 7.21, 10.3], [-7.48, 5.63, 10.3], [-8.6, -3.66, 13.37], [-2.05, 3.78, 13.37], [-8.4, -0.12, 13.37], [-3.17, 5.5, 14.79], [-0.0, 3.67, 14.79], [-0.92, 1.83, 16.2], [-1.13, 5.38, 16.2], [-7.47, -1.71, 16.2], [-5.43, 5.5, 19.24], [-8.39, -3.55, 19.24], [-5.22, -1.95, 19.24], [-0.0, 3.67, 20.65], [-6.35, -3.67, 20.66], [-0.92, 5.5, 22.07], [-7.48, -1.95, 22.07], [-1.13, 1.95, 22.07], [-5.41, -1.81, 25.17], [-5.21, 5.62, 25.13], [-8.38, -3.77, 25.09], [-6.35, 7.33, 26.52], [-0.0, 0.0, 26.44], [-7.23, -1.86, 28.01], [-4.34, 7.17, 28.0], [-7.49, 5.57, 27.88], [-8.62, 3.67, 7.47], [-8.39, 0.13, 7.47], [-2.04, 7.2, 7.47], [-0.0, 7.33, 8.89], [-3.18, 5.5, 8.89], [-0.92, 9.16, 10.3], [-7.48, 1.71, 10.3], [-1.13, 5.63, 10.3], [-2.25, 7.33, 13.37], [-5.22, -1.71, 13.37], [-2.05, -0.12, 13.37], [-6.35, -0.0, 14.79], [-3.17, -1.83, 14.79], [-4.09, 7.33, 16.2], [-4.3, -0.12, 16.2], [-1.13, 9.28, 16.2], [-8.6, 0.0, 19.24], [-2.05, 7.45, 19.24], [-8.4, 3.54, 19.24], [-3.17, -1.83, 20.65], [-0.0, 7.33, 20.66], [-4.09, -0.0, 22.07], [-1.13, 9.04, 22.07], [-4.3, 7.45, 22.07], [-8.61, 3.64, 25.09], [-8.4, 0.09, 25.17], [-2.06, 7.19, 25.13], [-0.02, 7.33, 26.51], [-3.18, 5.5, 26.54], [-0.95, 9.2, 27.88], [-7.53, 1.69, 28.0], [-1.16, 5.67, 28.0], [-7.85, 3.88, 56.53], [-0.59, 8.59, 54.78], [-0.14, -0.05, 52.73], [-7.85, 3.87, 51.03], [-0.6, 8.59, 49.3], [-8.31, 1.52, 47.25], [-7.85, 3.88, 45.5], [-0.6, 8.59, 42.45], [-0.14, -0.05, 40.71], [-7.85, 3.87, 38.65], [-0.6, 8.58, 36.92], [-8.3, 1.52, 35.24], [-7.84, 3.88, 33.17], [-0.59, 8.57, 31.45], [-1.05, 6.23, 56.53], [-3.31, 5.45, 54.78], [-2.86, 7.8, 52.73], [-1.05, 6.23, 51.03], [-3.32, 5.45, 49.3], [-1.5, 3.87, 47.25], [-1.05, 6.23, 45.5], [-3.32, 5.44, 42.45], [-2.86, 7.8, 40.71], [-1.05, 6.23, 38.65], [-3.32, 5.44, 36.92], [-1.51, 3.88, 35.25], [-1.05, 6.23, 33.18], [-3.31, 5.45, 31.44], [-6.49, -0.05, 56.53], [-8.75, -0.84, 54.78], [-8.31, 1.52, 52.73], [-6.49, -0.06, 51.03], [-8.76, -0.84, 49.3], [-6.95, -2.41, 47.25], [-6.49, -0.05, 45.5], [-8.76, -0.84, 42.45], [-8.31, 1.52, 40.71], [-6.49, -0.05, 38.65], [-8.76, -0.84, 36.92], [-6.95, -2.4, 35.23], [-6.49, -0.05, 33.15], [-8.77, -0.83, 31.42], [-3.77, 3.09, 56.53], [-6.03, 2.3, 54.78], [-5.59, 4.66, 52.73], [-3.77, 3.09, 51.03], [-6.04, 2.3, 49.3], [-4.23, 0.73, 47.25], [-3.77, 3.09, 45.5], [-6.04, 2.3, 42.45], [-5.58, 4.66, 40.71], [-3.77, 3.09, 38.65], [-6.04, 2.3, 36.92], [-4.23, 0.73, 35.24], [-3.77, 3.09, 33.17], [-6.03, 2.32, 31.42], [-9.21, -3.19, 56.53], [-1.95, 1.52, 54.78], [-1.5, 3.88, 52.73], [-9.21, -3.2, 51.03], [-1.96, 1.52, 49.3], [-0.14, -0.05, 47.25], [-9.21, -3.19, 45.5], [-1.96, 1.52, 42.45], [-1.5, 3.87, 40.71], [-9.21, -3.19, 38.65], [-1.96, 1.52, 36.92], [-0.14, -0.05, 35.23], [-9.22, -3.18, 33.17], [-1.97, 1.51, 31.44], [-5.13, 7.02, 56.53], [-7.39, 6.23, 54.78], [-6.95, -2.41, 52.73], [-5.13, 7.01, 51.03], [-7.4, 6.23, 49.3], [-5.59, 4.66, 47.25], [-5.13, 7.02, 45.5], [-7.4, 6.23, 42.45], [-6.95, -2.41, 40.71], [-5.13, 7.02, 38.65], [-7.4, 6.23, 36.92], [-5.59, 4.66, 35.24], [-5.13, 7.02, 33.17], [-7.4, 6.25, 31.45], [-2.41, -0.84, 56.53], [-4.67, -1.62, 54.78], [-4.23, 0.73, 52.73], [-2.41, -0.84, 51.03], [-4.68, -1.62, 49.3], [-2.86, 7.8, 47.25], [-2.41, -0.84, 45.5], [-4.68, -1.62, 42.45], [-4.22, 0.73, 40.71], [-2.41, -0.84, 38.65], [-4.68, -1.63, 36.92], [-2.87, 7.8, 35.25], [-2.41, -0.84, 33.17], [-4.68, -1.63, 31.42]], "relaxed_positions_A": [[-2.27, 3.67, 7.47], [-2.04, 0.13, 7.47], [-5.22, 1.7, 7.47], [-3.18, 1.83, 8.89], [-6.35, 0.0, 8.89], [-4.09, 3.66, 10.3], [-1.13, 1.71, 10.3], [-4.3, 0.13, 10.3], [-5.43, 1.83, 13.37], [-8.39, 3.78, 13.37], [-5.22, 5.38, 13.37], [0.0, 11.0, 14.79], [-6.35, 3.67, 14.79], [-7.27, 1.83, 16.2], [-7.48, 5.38, 16.2], [-4.3, 3.79, 16.2], [-2.25, 0.0, 19.24], [-5.22, 1.95, 19.24], [-2.05, 3.54, 19.24], [-6.35, 3.67, 20.65], [-3.17, 1.83, 20.66], [-7.27, 5.5, 22.07], [-4.3, 3.55, 22.07], [-7.47, 1.95, 22.07], [-2.27, 3.68, 25.13], [-2.07, 0.13, 25.08], [-5.25, 1.72, 25.16], [-3.18, 1.84, 26.54], [-6.35, -0.0, 26.58], [-4.06, 3.65, 27.98], [-1.08, 1.73, 27.88], [-4.31, 0.16, 27.99], [-5.44, -1.83, 7.47], [-5.22, 5.63, 7.47], [-8.39, -3.8, 7.47], [-6.35, -3.66, 8.89], [-0.0, 0.0, 8.89], [-7.27, -1.84, 10.3], [-4.31, 7.21, 10.3], [-7.48, 5.63, 10.3], [-8.6, -3.66, 13.37], [-2.05, 3.78, 13.37], [-8.4, -0.12, 13.37], [-3.17, 5.5, 14.79], [0.0, 3.67, 14.79], [-0.92, 1.83, 16.2], [-1.13, 5.38, 16.2], [-7.47, -1.71, 16.2], [-5.43, 5.5, 19.24], [-8.39, -3.55, 19.24], [-5.22, -1.95, 19.24], [0.0, 3.67, 20.65], [-6.35, -3.67, 20.66], [-0.92, 5.5, 22.07], [-7.48, -1.95, 22.07], [-1.13, 1.95, 22.07], [-5.42, -1.82, 25.15], [-5.21, 5.62, 25.12], [-8.38, -3.77, 25.08], [-6.35, 7.33, 26.53], [-0.0, 0.0, 26.45], [-7.24, -1.86, 27.99], [-4.34, 7.18, 27.98], [-7.48, 5.56, 27.86], [-8.62, 3.67, 7.47], [-8.39, 0.13, 7.47], [-2.04, 7.2, 7.47], [-0.0, 7.33, 8.89], [-3.18, 5.5, 8.89], [-0.92, 9.16, 10.3], [-7.48, 1.71, 10.3], [-1.13, 5.63, 10.3], [-2.25, 7.33, 13.37], [-5.22, -1.71, 13.37], [-2.05, -0.12, 13.37], [-6.35, 0.0, 14.79], [-3.17, -1.83, 14.79], [-4.09, 7.33, 16.2], [-4.3, -0.12, 16.2], [-1.13, 9.28, 16.2], [-8.6, 0.0, 19.24], [-2.05, 7.45, 19.24], [-8.4, 3.54, 19.24], [-3.17, -1.83, 20.65], [0.0, 7.33, 20.66], [-4.09, -0.0, 22.07], [-1.13, 9.04, 22.07], [-4.3, 7.45, 22.07], [-8.61, 3.64, 25.08], [-8.39, 0.1, 25.15], [-2.06, 7.19, 25.12], [-0.02, 7.33, 26.52], [-3.18, 5.5, 26.56], [-0.96, 9.19, 27.87], [-7.52, 1.69, 27.98], [-1.15, 5.66, 27.98], [-7.85, 3.88, 56.55], [-0.59, 8.59, 54.8], [-0.14, -0.05, 52.74], [-7.85, 3.87, 51.05], [-0.59, 8.59, 49.32], [-8.3, 1.52, 47.27], [-7.85, 3.88, 45.52], [-0.59, 8.59, 42.47], [-0.14, -0.05, 40.73], [-7.85, 3.88, 38.67], [-0.59, 8.58, 36.94], [-8.3, 1.52, 35.23], [-7.85, 3.88, 33.19], [-0.59, 8.58, 31.46], [-1.05, 6.23, 56.55], [-3.31, 5.45, 54.8], [-2.86, 7.8, 52.74], [-1.05, 6.23, 51.05], [-3.31, 5.45, 49.32], [-1.5, 3.87, 47.27], [-1.05, 6.23, 45.52], [-3.32, 5.45, 42.47], [-2.86, 7.8, 40.73], [-1.05, 6.23, 38.67], [-3.31, 5.44, 36.94], [-1.51, 3.87, 35.25], [-1.05, 6.23, 33.19], [-3.32, 5.45, 31.44], [-6.49, -0.05, 56.55], [-8.75, -0.84, 54.8], [-8.3, 1.52, 52.74], [-6.49, -0.05, 51.05], [-8.76, -0.84, 49.32], [-6.94, -2.41, 47.27], [-6.49, -0.05, 45.52], [-8.76, -0.84, 42.47], [-8.3, 1.52, 40.73], [-6.49, -0.05, 38.67], [-8.76, -0.84, 36.94], [-6.95, -2.41, 35.23], [-6.49, -0.05, 33.16], [-8.77, -0.83, 31.43], [-3.77, 3.09, 56.55], [-6.03, 2.3, 54.8], [-5.58, 4.66, 52.74], [-3.77, 3.09, 51.05], [-6.04, 2.31, 49.32], [-4.22, 0.73, 47.27], [-3.77, 3.09, 45.52], [-6.04, 2.3, 42.47], [-5.58, 4.66, 40.73], [-3.77, 3.09, 38.67], [-6.03, 2.3, 36.94], [-4.23, 0.73, 35.23], [-3.77, 3.09, 33.18], [-6.03, 2.32, 31.43], [-9.21, -3.19, 56.55], [-1.95, 1.52, 54.8], [-1.5, 3.88, 52.74], [-9.21, -3.2, 51.05], [-1.95, 1.52, 49.32], [-0.14, -0.05, 47.27], [-9.21, -3.19, 45.52], [-1.95, 1.52, 42.47], [-1.5, 3.87, 40.73], [-9.21, -3.19, 38.67], [-1.95, 1.52, 36.94], [-0.15, -0.05, 35.23], [-9.21, -3.19, 33.18], [-1.97, 1.52, 31.45], [-5.13, 7.02, 56.55], [-7.39, 6.23, 54.8], [-6.94, -2.41, 52.74], [-5.13, 7.01, 51.05], [-7.4, 6.23, 49.32], [-5.58, 4.66, 47.27], [-5.13, 7.02, 45.52], [-7.4, 6.23, 42.47], [-6.94, -2.41, 40.73], [-5.13, 7.02, 38.67], [-7.39, 6.23, 36.94], [-5.59, 4.66, 35.24], [-5.13, 7.02, 33.18], [-7.4, 6.25, 31.46], [-2.41, -0.84, 56.55], [-4.67, -1.62, 54.8], [-4.22, 0.74, 52.74], [-2.41, -0.84, 51.05], [-4.67, -1.62, 49.32], [-2.86, 7.8, 47.27], [-2.41, -0.84, 45.52], [-4.68, -1.62, 42.47], [-4.22, 0.73, 40.73], [-2.41, -0.84, 38.67], [-4.67, -1.63, 36.94], [-2.86, 7.8, 35.24], [-2.41, -0.84, 33.18], [-4.68, -1.63, 31.43]], "largest_force_eV_per_A": 0.029}, "notes_on_the_results": {"warnings": ["Spin–orbit coupling may close or invert GeSb₂Te₄'s gap, so its edges may be out by a few tenths of an eV.", "The comparison with measurements had no search of the whole zone, and took every spin–orbit shift from r²SCAN, so it doesn't test how the edges of GeSb₂Te₄ are found here."]}, "run_times": ["structure search with the learned potential PET-MAD and D3 (194 atoms): 245 s on 16 vCPUs (AMD EPYC).", "r²SCAN+rVV10 potentials and edges of a bulk crystal in our DFT code, 2 runs (7 to 8 atoms): 7 to 18 s each on 16 vCPUs (AMD EPYC, Intel Xeon).", "HSE06 band edges of a bulk crystal in our DFT code, 2 runs (7 to 8 atoms): 12 to 31 s each on 16 vCPUs (AMD EPYC).", "r²SCAN+rVV10 relaxation of a slab in our DFT code, 3 runs (96 to 194 atoms): 37 to 501 s each on 16 vCPUs (AMD EPYC).", "r²SCAN+rVV10 single point of a slab in our DFT code, 3 runs (96 to 194 atoms): 31 to 241 s each on 16 vCPUs (AMD EPYC).", "HSE06 band edges of ScCl₃, at listed points and over the zone, in our DFT code (8 atoms): 14 s on 16 vCPUs (AMD EPYC).", "HSE06 band edges of GeSb₂Te₄, at listed points and over the zone, in our DFT code (7 atoms): 35 s on 16 vCPUs (Intel Xeon).", "HSE06 band edges of GeSb₂Te₄ over the zone, without and with spin–orbit coupling, each started from r²SCAN, in our DFT code (7 atoms): 131 s on 16 vCPUs (Intel Xeon)."]}